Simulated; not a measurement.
{"formula": "Ca6VN5", "space_group": "P6_3/mcm", "property": "magnetic ground state among collinear orders", "method": {"name": "r²SCAN", "program": "dft", "known_error": "On insulators without a U in our tests, it told rightly whether a magnet has a net moment or is an antiferromagnet in 124 of 135, missed measured ordered moments by 0.4 μB on average, and gave an order to 9 of 22 that really have none. Its competing phases and elements may have used any of our builds. Put on one zero, their energies agreed within 0.13 meV per atom in nine of ten, but about one magnetic run in fifty ended in another state."}, "notes": ["The gap in r²SCAN is typically 20 to 30% too narrow, by our tests."], "values": {"magnetic_order": "none", "kind_of_order_is_decided_in_this_method": true, "net_moment_μB_per_formula_unit": 0.0}, "structure": {"cell": {"a": 6.258, "c": 12.256}, "sites": [["Ca", "12k", 0.4017, 0, 0.1184], ["V", "2a", 0, 0, 0.25], ["N", "4d", "1/3", "2/3", 0], ["N", "6g", 0.713, 0, 0.25]], "relaxed_in": "r²SCAN", "starting_structure": "a guess, made by putting other elements into another crystal's structure, and relaxing or resizing it with learned potentials"}, "ground_state": {"method": "r²SCAN", "program": "dft", "energy_above_hull_meV_per_atom": 39}, "notes_on_the_results": {"notes": ["No moments survive from a start with parallel spins."]}}